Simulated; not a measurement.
{"formula": "FrRbBr2", "space_group": "R-3m", "property": "Bader charges", "method": {"name": "r²SCAN+rVV10, with Bader's analysis of the density", "program": "our DFT code", "known_error": "In our tests on over 100 crystals, our DFT code's and VASP's mean charges of an element differed by 0.01 e in the median, and by about 0.3 e at most, in perchlorates, where our DFT code's match a calculation with all the electrons."}, "notes": ["A Bader charge is not an oxidation state: in a salt it's usually smaller, and in an alloy it also counts how the atoms share the space.", "Our own script averages the atoms' charges, and gives any maximum of the density on a bond between two like atoms of a non-metal or metalloid to those atoms.", "The values leave out spin–orbit coupling.", "The remaining notes are on the crystal's structure and ground state.", "Rough estimates, from structures that learned potentials relaxed, put some other structures of this formula higher, and DFT didn't calculate them.", "Nearly all the compounds of Fr from which the hull is built are copies of like elements' compounds, so a missing competing phase is likelier than usual.", "The gap of a halide in r²SCAN+rVV10 is typically 25 to 35% too narrow, by our tests.", "With spin–orbit coupling a gap in r²SCAN+rVV10 is usually too narrow, so it needn't be nearer the real one than the gap without."], "values": {"mean_charges_e": {"Fr": 0.84, "Rb": 0.84, "Br": -0.84}, "mean_basin_volumes_Å3": {"Fr": 45.8, "Rb": 30.1, "Br": 48.6}}, "structure": {"cell": {"a": 4.989, "c": 24.927}, "sites": [["Fr", "3a", 0, 0, 0], ["Rb", "3b", 0, 0, 0.5], ["Br", "6c", 0, 0, 0.2426]], "relaxed_in": "r²SCAN+rVV10", "starting_structure": "a guess, made by putting other elements into another crystal's structure, with its cell estimated from like compounds, by learned potentials and a fit to DFT's volumes"}, "ground_state": {"method": "r²SCAN+rVV10", "program": "our DFT code", "energy_above_hull_meV_per_atom": 34, "magnetic_order": "none"}, "notes_on_the_results": {"notes": ["The basins leave out 3% of the cell, where the density is under 0.001 electrons per bohr³."]}, "run_times": {"this_property": ["Our DFT code, r²SCAN+rVV10 single point with Bader charges (4 atoms, 256 k-points): 17 s on 4 vCPUs (Intel Xeon)."]}}